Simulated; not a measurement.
{"subject": "Diffusion of N along the Σ7 (321)[-111] symmetric tilt boundary of Rh (fcc)", "series": ["Solutes and the host's own atoms diffusing along the Σ7 (321)[-111] symmetric tilt boundary of Rh (fcc), in which the moving element changes", "Diffusion of N along grain boundaries of Rh (fcc), in which the boundary changes", "Diffusion of N along the Σ7 (321)[-111] symmetric tilt boundary of metals, in which the host changes"], "method": "Plane-wave PAW r²SCAN, at a cutoff of 510 eV, with no spin–orbit coupling, zero-point energy, tunnelling or entropy. The periodic cell has 144 sites and one defect, 8.5 Å from its images. Its size is fixed, as are the atoms at its second boundary, 12.4 Å away. The perfect crystal's cell has 108 sites, and meshes that are about as dense. A learned potential proposed the defect's forms and the hops between them, some of several atoms at once, within about 4.5 Å of the boundary. An optimiser of ours then relaxed on r²SCAN's forces the forms that might be lowest, and the forms and saddles of the lowest routes, aiming at 0.03 eV/Å, on 5 k-points and with a Gaussian smearing of 0.25 eV. Those runs had no spin. Hops in which atoms pass from site to site in a ring round the cell were left out. Each relaxed hop was traced from end to end, in steps that move no atom by more than about 1 Å, so a short one may have no points but its ends and its top. No frequencies were calculated. Each energy is a single point on 29 k-points, with a search for lower electronic states, extrapolated from a smearing of 0.15 eV. There the program solves a few k-points and interpolates to the rest, and the search's trials take a coarser mesh. The other methods are such single points on r²SCAN's deciding structures, on 29 k-points, scaled to their own volume of Rh: PBEsol (480 eV, lengths × 0.9943) and RPBE (480 eV, lengths × 1.0142). Lengths, charges and moments are r²SCAN's. A route is a chain of hops that carries N on without end, at least partly along the named direction, and its migration barrier is its highest point over that defect's lowest form. Each activation energy counts from the lowest state in its own cell, so where the boundary binds the mover it can have a higher one than the crystal and still carry more. An activation energy adds the cost of forming that defect from the lowest state of N in the same cell, with the host's atoms taken from or given to the perfect crystal. N was made to travel only as an interstitial.", "known_errors": "In random cases without a gap, a second search, twice as hard and on another potential, changed the easiest direction's value by 0.03 eV on average (2% of the mean value), and by over 0.1 eV in 4 of 32, and the other direction's by 0.02 eV on average (1% of the mean value), and by over 0.1 eV in 3 of 32. In tests, mostly of metals' grain boundaries, a new search in a cell of about twice the area changed the easiest direction's value by 0.15 eV on average (8% of the mean value), and by over 0.1 eV in 7 of 12, and the other direction's by 0.13 eV on average (6% of the mean value), and by over 0.1 eV in 3 of 11. One ordered boundary or interface at 0 K isn't a real one, which is more disordered and has many routes.", "lab_check": "This sort missed its lab check, of activation energies in metals. Differences between guests in one metal were off by 0.41 eV, or 148% of their measured size. Differences between metals' self-diffusion were off by 0.50 eV, or 54% of their measured size. Most guests' measurements are of the triple product, which includes segregation, and were compared with the route's top over the guest in the perfect crystal. The median of three of our higher-energy boundaries stood for a polycrystal. Each was taken in its easiest direction, though a real polycrystal needs the harder ones too.", "clean_boundary": {"method": "r²SCAN", "crystal": "fcc", "sigma": 7, "disorientation_deg": 38.21, "energy_J_m2": 1.349, "excess_volume_A": 0.25, "work_of_separation_J_m2": 4.01, "roomiest_hole_radius_A": 2.13, "roomiest_hole_radius_in_the_bulk_A": 1.9, "repeat_in_coincidence_cells": 1, "found_by": "A search of 1,778 trials on interatomic potentials, ranked by the learned PET-MAD, varied the grains' slide, the boundary's number of atoms and its repeat, at the crystal's composition. r²SCAN relaxed the lowest candidates, and this is the lowest of those that ended soundly, or the simplest that ties with it."}, "in_the_perfect_crystal": [{"defect": "N on a site", "searched": {"PET-MAD": {"starts": 5, "forms": 2}, "r²SCAN": {"forms": 2}}, "forms": [{"form": "A", "N": {"neighbours_A": {"Rh": [1.96, 1.97, 1.97, 1.97, 1.97]}, "next_atom_beyond_those_A": 3.33, "Voronoi_volume_A3": 10.8, "from_the_nearest_Rh_site_A": 1.89, "Bader_charge_e": -0.85}, "over_the_lowest_form_eV": {"r²SCAN": 0.0}}], "lowest_form_over_the_lowest_state_of_N_here_eV": {"r²SCAN": 0.94, "PBEsol": 1.16, "RPBE": 0.86}}, {"defect": "N as an interstitial", "searched": {"PET-MAD": {"starts": 23, "forms": 2, "paths": 8}, "r²SCAN": {"forms": 2, "paths": 1}}, "forms": [{"form": "A", "N": {"neighbours_A": {"Rh": [2.0, 2.0, 2.0, 2.0, 2.0, 2.0]}, "next_atom_beyond_those_A": 3.35, "Voronoi_volume_A3": 8.0, "Bader_charge_e": -0.91}, "over_the_lowest_form_eV": {"r²SCAN": 0.0}}, {"form": "B", "N": {"neighbours_A": {"Rh": [1.86, 1.86, 1.86, 1.86]}, "next_atom_beyond_those_A": 3.18, "Voronoi_volume_A3": 9.7, "Bader_charge_e": -0.79}, "over_the_lowest_form_eV": {"r²SCAN": 0.11}}], "lowest_form_over_the_lowest_state_of_N_here_eV": {"r²SCAN": 0.0, "PBEsol": 0.0, "RPBE": 0.0}, "main_hops": [{"hop": 1, "between_forms": ["A", "B"], "atoms_that_move_A": [["N", 1.64]], "N_at_the_top": {"neighbours_A": {"Rh": [1.82, 1.82, 1.82]}, "next_atom_beyond_those_A": 2.45, "Voronoi_volume_A3": 9.1, "Bader_charge_e": -0.81}, "top_over_its_two_ends_eV": {"r²SCAN": [1.24, 1.13]}, "top_over_the_lowest_form_eV": {"r²SCAN": 1.24}}], "lowest_route_in_any_direction": {"hops_in_a_repeat": 2, "repeat_A": 2.69, "highest_hop": 1, "migration_barrier_eV": {"r²SCAN": 1.24, "PBEsol": 1.4, "RPBE": 1.13}}}], "at_the_boundary": [{"defect": "N on a site", "searched": {"PET-MAD": {"starts": 25, "forms": 9}, "r²SCAN": {"forms": 1}}, "forms": [{"form": "A", "N": {"height_A": 0.42, "neighbours_A": {"Rh": [1.93, 1.97, 1.98, 2.02]}, "next_atom_beyond_those_A": 2.57, "Voronoi_volume_A3": 11.1, "from_the_nearest_Rh_site_A": 1.12, "Bader_charge_e": -0.8}, "host_atoms_well_off_their_sites": 1, "over_the_lowest_form_eV": {"r²SCAN": 0.0}}], "lowest_form_over_the_lowest_state_of_N_here_eV": {"r²SCAN": 0.65, "PBEsol": 0.7, "RPBE": 0.63}}, {"defect": "N as an interstitial", "searched": {"PET-MAD": {"starts": 84, "forms": 28, "paths": 289}, "r²SCAN": {"forms": 6, "paths": 7, "further_tops_looked_at": 2}}, "forms": [{"form": "A", "N": {"height_A": 0.95, "neighbours_A": {"Rh": [1.93, 1.95, 1.96, 1.97, 2.02]}, "next_atom_beyond_those_A": 2.99, "Voronoi_volume_A3": 9.6, "Bader_charge_e": -0.85}, "over_the_lowest_form_eV": {"r²SCAN": 0.0}}, {"form": "B", "N": {"height_A": 0.44, "neighbours_A": {"Rh": [1.94, 1.96, 1.97, 1.99, 2.06]}, "next_atom_beyond_those_A": 3.03, "Voronoi_volume_A3": 9.8, "Bader_charge_e": -0.87}, "over_the_lowest_form_eV": {"r²SCAN": 0.08}}, {"form": "C", "N": {"height_A": 0.36, "neighbours_A": {"Rh": [1.96, 1.99, 2.03, 2.06, 2.07]}, "next_atom_beyond_those_A": 2.84, "Voronoi_volume_A3": 9.7, "Bader_charge_e": -0.86}, "over_the_lowest_form_eV": {"r²SCAN": 0.34}}, {"form": "D", "N": {"height_A": 0.15, "neighbours_A": {"Rh": [1.94, 1.94, 1.96, 2.0, 2.01]}, "next_atom_beyond_those_A": 3.06, "Voronoi_volume_A3": 9.7, "Bader_charge_e": -0.86}, "over_the_lowest_form_eV": {"r²SCAN": 0.4}}, {"form": "E", "N": {"height_A": 0.74, "neighbours_A": {"Rh": [1.89, 2.01, 2.03, 2.03, 2.14]}, "next_atom_beyond_those_A": 2.78, "Voronoi_volume_A3": 9.6, "Bader_charge_e": -0.86}, "over_the_lowest_form_eV": {"r²SCAN": 0.44}}, {"form": "F", "N": {"height_A": 0.56, "neighbours_A": {"Rh": [1.92, 1.96, 1.96, 1.98]}, "next_atom_beyond_those_A": 2.56, "Voronoi_volume_A3": 9.7, "Bader_charge_e": -0.82}, "over_the_lowest_form_eV": {"r²SCAN": 0.57}}], "lowest_form_over_the_lowest_state_of_N_here_eV": {"r²SCAN": 0.0, "PBEsol": 0.0, "RPBE": 0.0}, "main_hops": [{"hop": 1, "between_forms": ["A", "B"], "atoms_that_move_A": [["N", 1.53]], "N_at_the_top": {"height_A": 0.6, "neighbours_A": {"Rh": [1.88, 1.9, 1.94, 2.1, 2.29]}, "next_atom_beyond_those_A": 2.55, "Voronoi_volume_A3": 9.8, "Bader_charge_e": -0.86}, "top_over_its_two_ends_eV": {"r²SCAN": [0.55, 0.46]}, "top_over_the_lowest_form_eV": {"r²SCAN": 0.55}}, {"hop": 2, "between_forms": ["B", "C"], "atoms_that_move_A": [["N", 1.0]], "N_at_the_top": {"height_A": 0.02, "neighbours_A": {"Rh": [1.94, 1.94, 1.95, 2.04]}, "next_atom_beyond_those_A": 2.47, "Voronoi_volume_A3": 10.0, "Bader_charge_e": -0.86}, "top_over_its_two_ends_eV": {"r²SCAN": [0.48, 0.22]}, "top_over_the_lowest_form_eV": {"r²SCAN": 0.56}}, {"hop": 3, "between_forms": ["C", "E"], "atoms_that_move_A": [["N", 1.3]], "N_at_the_top": {"height_A": 0.27, "neighbours_A": {"Rh": [2.0, 2.02, 2.13, 2.16, 2.21]}, "next_atom_beyond_those_A": 2.46, "Voronoi_volume_A3": 9.8, "Bader_charge_e": -0.87}, "top_over_its_two_ends_eV": {"r²SCAN": [0.31, 0.21]}, "top_over_the_lowest_form_eV": {"r²SCAN": 0.65}}, {"hop": 4, "between_forms": ["A", "E"], "atoms_that_move_A": [["N", 1.38]], "N_at_the_top": {"height_A": 0.73, "neighbours_A": {"Rh": [1.86, 1.9, 1.94]}, "next_atom_beyond_those_A": 2.29, "Voronoi_volume_A3": 10.2, "Bader_charge_e": -0.83}, "top_over_its_two_ends_eV": {"r²SCAN": [0.74, 0.3]}, "top_over_the_lowest_form_eV": {"r²SCAN": 0.74}}, {"hop": 5, "between_forms": ["E", "F"], "atoms_that_move_A": [["N", 1.56]], "N_at_the_top": {"height_A": 0.59, "neighbours_A": {"Rh": [2.01, 2.04, 2.1, 2.11]}, "next_atom_beyond_those_A": 2.4, "Voronoi_volume_A3": 9.7, "Bader_charge_e": -0.87}, "top_over_its_two_ends_eV": {"r²SCAN": [0.31, 0.17]}, "top_over_the_lowest_form_eV": {"r²SCAN": 0.75}}, {"hop": 6, "between_forms": ["A", "D"], "atoms_that_move_A": [["N", 1.7]], "N_at_the_top": {"height_A": 0.39, "neighbours_A": {"Rh": [1.87, 1.87, 1.94, 1.98]}, "next_atom_beyond_those_A": 2.45, "Voronoi_volume_A3": 9.7, "Bader_charge_e": -0.85}, "top_over_its_two_ends_eV": {"r²SCAN": [0.81, 0.41]}, "top_over_the_lowest_form_eV": {"r²SCAN": 0.81}}, {"hop": 7, "between_forms": ["D", "F"], "atoms_that_move_A": [["N", 1.12]], "N_at_the_top": {"height_A": 0.34, "neighbours_A": {"Rh": [1.92, 1.95, 1.96, 2.07]}, "next_atom_beyond_those_A": 2.45, "Voronoi_volume_A3": 9.9, "Bader_charge_e": -0.85}, "top_over_its_two_ends_eV": {"r²SCAN": [0.47, 0.3]}, "top_over_the_lowest_form_eV": {"r²SCAN": 0.87}}], "lowest_route_along_[-111]": {"hops_in_a_repeat": 8, "repeat_A": {"[-111]": 6.58, "[1-45]": 0.0}, "highest_hop": 4, "migration_barrier_eV": {"r²SCAN": 0.74, "PBEsol": 0.73, "RPBE": 0.69}}, "lowest_route_along_[1-45]": {"hops_in_a_repeat": 4, "repeat_A": {"[-111]": 2.19, "[1-45]": 4.11}, "highest_hop": 7, "migration_barrier_eV": {"r²SCAN": 0.87, "PBEsol": 0.85, "RPBE": 0.83}}}], "result": {"in the perfect crystal": {"carried_in_r²SCAN_by": "N as an interstitial", "activation_energy_eV": {"r²SCAN": 1.24, "PBEsol": 1.4, "RPBE": 1.13}}, "along [-111]": {"carried_in_r²SCAN_by": "N as an interstitial", "activation_energy_eV": {"r²SCAN": 0.74, "PBEsol": 0.73, "RPBE": 0.69}}, "along [1-45]": {"carried_in_r²SCAN_by": "N as an interstitial", "activation_energy_eV": {"r²SCAN": 0.87, "PBEsol": 0.85, "RPBE": 0.83}}, "segregation_energy_eV_negative_if_bound": {"r²SCAN": -0.94, "PBEsol": -0.92, "RPBE": -0.85}, "easiest_top_over_the_lowest_state_in_the_perfect_crystal_eV": {"r²SCAN": -0.2, "PBEsol": -0.18, "RPBE": -0.16}, "easiest_direction_less_the_perfect_crystal_eV": {"r²SCAN": -0.49, "PBEsol": -0.66, "RPBE": -0.44}, "agreement": "The methods agree on the sign. In r²SCAN, PBEsol and RPBE the activation energy is lower along the boundary. They span 0.22 eV, or 33% of the largest.", "with_the_segregation_energy_counted": {"about": "That difference plus the segregation energy is the change in the activation energy of the flux of N, while it's dilute and in equilibrium with the perfect crystal. A strongly bound one soon fills its sites, and then gains less.", "easiest_direction_less_the_perfect_crystal_eV": {"r²SCAN": -1.44, "PBEsol": -1.58, "RPBE": -1.29}, "agreement": "The methods agree on the sign. In r²SCAN, PBEsol and RPBE that flux has a lower activation energy along the boundary. They span 0.29 eV, or 18% of the largest."}, "log10_rates": {"about": "The common logarithm of (kT/h) exp(−E/kT), per second, with that activation energy as E. The prefactor is assumed, and entropies and correlation are left out, so it may be off by a few powers of ten.", "at_100_C": {"easiest direction": {"r²SCAN": 2.9, "PBEsol": 3.0, "RPBE": 3.6, "spread": 0.7}, "perfect crystal": {"r²SCAN": -3.9, "PBEsol": -6.0, "RPBE": -2.4, "spread": 3.6}}, "at_400_C": {"easiest direction": {"r²SCAN": 7.6, "PBEsol": 7.7, "RPBE": 8.0, "spread": 0.4}, "perfect crystal": {"r²SCAN": 3.9, "PBEsol": 2.7, "RPBE": 4.7, "spread": 2.0}}}}, "structures": {"of": "N as an interstitial, at the boundary, relaxed in r²SCAN", "cell_A": [[8.7772, -4.1051, 0.0], [2.1943, 8.2103, 0.0], [0.0, 0.0, 24.8754]], "boundary_at_z_A": 12.44, "symbols": "Rh Rh Rh Rh Rh Rh Rh Rh Rh Rh Rh Rh Rh Rh Rh Rh Rh Rh Rh Rh Rh Rh Rh Rh Rh Rh Rh Rh Rh Rh Rh Rh Rh Rh Rh Rh Rh Rh Rh Rh Rh Rh Rh Rh Rh Rh Rh Rh Rh Rh Rh Rh Rh Rh Rh Rh Rh Rh Rh Rh Rh Rh Rh Rh Rh Rh Rh Rh Rh Rh Rh Rh Rh Rh Rh Rh Rh Rh Rh Rh Rh Rh Rh Rh Rh Rh Rh Rh Rh Rh Rh Rh Rh Rh Rh Rh Rh Rh Rh Rh Rh Rh Rh Rh Rh Rh Rh Rh Rh Rh Rh Rh Rh Rh Rh Rh Rh Rh Rh Rh Rh Rh Rh Rh Rh Rh Rh Rh Rh Rh Rh Rh Rh Rh Rh Rh Rh Rh Rh Rh Rh Rh Rh Rh N", "lowest_form_A": [[2.66, 3.67, 0.52], [0.66, 5.29, 0.85], [0.54, 2.43, 1.38], [-1.68, 3.95, 1.9], [1.61, 3.95, 22.97], [1.64, 6.53, 23.5], [-0.44, 1.18, 24.03], [-0.63, 3.67, 24.35], [9.25, 3.67, 0.52], [7.24, 5.29, 0.85], [7.12, 2.43, 1.38], [4.9, 3.95, 1.9], [8.19, 3.95, 22.97], [8.22, 6.53, 23.5], [6.14, 1.18, 24.03], [5.96, 3.67, 24.35], [7.05, 7.78, 0.52], [5.04, 9.39, 0.85], [4.93, 6.53, 1.38], [2.71, 8.06, 1.9], [6.0, 8.06, 22.97], [6.02, 10.64, 23.5], [3.95, 5.29, 24.03], [3.76, 7.78, 24.35], [2.75, 5.44, 2.41], [2.74, 2.77, 2.94], [0.54, 4.25, 3.4], [0.55, 1.62, 3.92], [-1.64, 3.08, 4.43], [2.75, 4.54, 4.94], [0.55, 6.0, 5.45], [0.55, 3.37, 5.93], [0.56, 0.74, 6.46], [2.74, 6.32, 6.94], [2.74, 3.68, 7.44], [0.56, 5.13, 7.97], [0.54, 2.49, 8.43], [-1.63, 3.96, 9.01], [2.77, 5.46, 9.45], [2.8, 2.75, 9.96], [0.5, 4.32, 10.52], [0.52, 1.55, 11.0], [2.66, 7.06, 11.55], [2.9, 4.6, 11.97], [-0.51, 4.53, 13.0], [1.58, 2.97, 13.44], [1.65, 5.8, 13.85], [3.89, 4.26, 14.38], [-0.56, 2.77, 14.9], [-0.54, 5.44, 15.41], [1.66, 3.97, 15.89], [1.64, 6.6, 16.4], [3.84, 5.13, 16.9], [-0.55, 3.67, 17.43], [1.64, 2.21, 17.93], [1.65, 4.85, 18.42], [1.64, 7.47, 18.94], [-0.55, 1.89, 19.42], [-0.55, 4.54, 19.92], [1.65, 3.08, 20.45], [1.64, 5.72, 20.96], [3.83, 4.25, 21.48], [-0.56, 2.78, 21.94], [-0.55, 5.44, 22.46], [9.33, 5.44, 2.42], [9.32, 2.78, 2.94], [7.12, 4.25, 3.4], [7.13, 1.62, 3.93], [4.94, 3.08, 4.43], [9.33, 4.54, 4.95], [7.14, 6.0, 5.46], [7.13, 3.36, 5.94], [7.14, 0.74, 6.47], [9.32, 6.32, 6.95], [9.32, 3.67, 7.45], [7.13, 5.12, 7.98], [7.14, 2.49, 8.49], [4.95, 3.96, 9.01], [9.32, 5.43, 9.47], [9.33, 2.78, 9.99], [7.16, 4.26, 10.53], [7.14, 1.68, 11.06], [9.2, 7.02, 11.6], [9.37, 4.53, 11.91], [6.11, 4.54, 12.98], [8.11, 2.92, 13.3], [8.25, 5.78, 13.83], [10.46, 4.26, 14.34], [6.04, 2.78, 14.89], [6.05, 5.44, 15.4], [8.24, 3.97, 15.86], [8.23, 6.6, 16.4], [10.42, 5.13, 16.9], [6.03, 3.67, 17.42], [8.22, 2.21, 17.92], [8.23, 4.85, 18.4], [8.22, 7.47, 18.94], [6.04, 1.9, 19.42], [6.04, 4.54, 19.92], [8.23, 3.08, 20.45], [8.23, 5.72, 20.95], [10.41, 4.25, 21.48], [6.02, 2.77, 21.94], [6.04, 5.44, 22.46], [7.14, 9.54, 2.42], [7.12, 6.88, 2.94], [4.93, 8.35, 3.4], [4.94, 5.72, 3.92], [2.75, 7.18, 4.43], [7.14, 8.65, 4.96], [4.95, 10.1, 5.45], [4.94, 7.47, 5.94], [4.95, 4.84, 6.47], [7.13, 10.42, 6.96], [7.14, 7.77, 7.46], [4.94, 9.23, 7.98], [4.95, 6.59, 8.48], [2.76, 8.06, 8.98], [7.16, 9.52, 9.48], [7.14, 6.88, 10.0], [4.98, 8.33, 10.54], [4.97, 5.78, 11.04], [7.09, 11.14, 11.58], [7.22, 8.64, 11.92], [3.94, 8.62, 13.0], [5.94, 7.03, 13.31], [6.07, 9.88, 13.83], [8.25, 8.36, 14.36], [3.84, 6.88, 14.89], [3.84, 9.52, 15.42], [6.04, 8.07, 15.87], [6.04, 10.7, 16.39], [8.22, 9.24, 16.9], [3.84, 7.77, 17.43], [6.03, 6.32, 17.92], [6.04, 8.95, 18.4], [6.03, 11.57, 18.94], [3.84, 6.0, 19.43], [3.84, 8.64, 19.93], [6.04, 7.18, 20.45], [6.03, 9.82, 20.95], [8.22, 8.35, 21.48], [3.83, 6.88, 21.94], [3.84, 9.54, 22.46], [1.64, 3.1, 11.49]], "top_of_the_easiest_route_A": [[2.66, 3.67, 0.52], [0.66, 5.29, 0.85], [0.54, 2.43, 1.38], [-1.68, 3.95, 1.9], [1.61, 3.95, 22.97], [1.64, 6.53, 23.5], [-0.44, 1.18, 24.03], [-0.63, 3.67, 24.35], [9.25, 3.67, 0.52], [7.24, 5.29, 0.85], [7.12, 2.43, 1.38], [4.9, 3.95, 1.9], [8.19, 3.95, 22.97], [8.22, 6.53, 23.5], [6.14, 1.18, 24.03], [5.96, 3.67, 24.35], [7.05, 7.78, 0.52], [5.04, 9.39, 0.85], [4.93, 6.53, 1.38], [2.71, 8.06, 1.9], [6.0, 8.06, 22.97], [6.02, 10.64, 23.5], [3.95, 5.29, 24.03], [3.76, 7.78, 24.35], [2.74, 5.43, 2.42], [2.73, 2.76, 2.94], [0.53, 4.24, 3.4], [0.54, 1.61, 3.92], [-1.65, 3.07, 4.43], [2.74, 4.53, 4.94], [0.55, 5.98, 5.45], [0.54, 3.35, 5.93], [0.55, 0.72, 6.46], [2.73, 6.29, 6.94], [2.72, 3.65, 7.47], [0.54, 5.11, 7.98], [0.52, 2.47, 8.44], [-1.63, 3.95, 9.02], [2.75, 5.43, 9.47], [2.77, 2.72, 10.06], [0.57, 4.25, 10.56], [0.41, 1.48, 10.91], [2.63, 7.04, 11.59], [2.88, 4.61, 11.93], [-0.47, 4.52, 12.99], [1.65, 3.07, 13.5], [1.67, 5.8, 13.84], [3.9, 4.29, 14.37], [-0.54, 2.79, 14.91], [-0.52, 5.45, 15.41], [1.67, 4.0, 15.93], [1.66, 6.62, 16.39], [3.86, 5.16, 16.9], [-0.54, 3.69, 17.43], [1.66, 2.23, 17.93], [1.66, 4.88, 18.44], [1.65, 7.49, 18.94], [-0.54, 1.91, 19.42], [-0.54, 4.55, 19.93], [1.66, 3.09, 20.45], [1.65, 5.73, 20.96], [3.83, 4.25, 21.48], [-0.55, 2.78, 21.94], [-0.54, 5.44, 22.46], [9.33, 5.44, 2.42], [9.31, 2.77, 2.94], [7.12, 4.24, 3.4], [7.13, 1.61, 3.93], [4.93, 3.07, 4.43], [9.32, 4.53, 4.95], [7.13, 5.99, 5.45], [7.12, 3.35, 5.94], [7.13, 0.73, 6.48], [9.31, 6.3, 6.95], [9.31, 3.65, 7.45], [7.1, 5.1, 7.96], [7.13, 2.47, 8.49], [4.93, 3.94, 9.01], [9.27, 5.41, 9.45], [9.32, 2.75, 10.0], [7.13, 4.24, 10.52], [7.15, 1.64, 11.06], [9.21, 7.02, 11.58], [9.33, 4.52, 11.92], [6.14, 4.55, 12.98], [8.11, 2.9, 13.3], [8.25, 5.81, 13.84], [10.47, 4.29, 14.33], [6.06, 2.8, 14.9], [6.06, 5.46, 15.4], [8.26, 3.98, 15.85], [8.25, 6.62, 16.4], [10.44, 5.14, 16.89], [6.05, 3.69, 17.42], [8.24, 2.23, 17.92], [8.25, 4.86, 18.4], [8.23, 7.48, 18.94], [6.05, 1.91, 19.42], [6.05, 4.55, 19.92], [8.24, 3.09, 20.44], [8.23, 5.73, 20.95], [10.42, 4.26, 21.48], [6.03, 2.78, 21.94], [6.04, 5.44, 22.46], [7.13, 9.54, 2.42], [7.12, 6.88, 2.94], [4.92, 8.34, 3.4], [4.93, 5.71, 3.92], [2.74, 7.17, 4.43], [7.13, 8.64, 4.96], [4.94, 10.09, 5.46], [4.93, 7.46, 5.94], [4.93, 4.82, 6.47], [7.12, 10.41, 6.96], [7.12, 7.76, 7.46], [4.93, 9.22, 7.98], [4.93, 6.57, 8.48], [2.74, 8.02, 8.94], [7.16, 9.51, 9.48], [7.12, 6.86, 9.99], [4.98, 8.3, 10.5], [4.96, 5.78, 11.06], [7.1, 11.14, 11.58], [7.21, 8.64, 11.91], [3.96, 8.73, 12.93], [5.94, 7.04, 13.3], [6.12, 9.9, 13.86], [8.27, 8.38, 14.35], [3.85, 6.92, 14.86], [3.87, 9.54, 15.43], [6.06, 8.08, 15.87], [6.06, 10.72, 16.4], [8.24, 9.25, 16.9], [3.85, 7.79, 17.42], [6.04, 6.33, 17.92], [6.05, 8.96, 18.4], [6.04, 11.59, 18.94], [3.86, 6.01, 19.43], [3.85, 8.66, 19.92], [6.04, 7.19, 20.45], [6.04, 9.83, 20.95], [8.22, 8.36, 21.48], [3.84, 6.89, 21.94], [3.85, 9.55, 22.46], [1.78, 2.46, 11.7]]}, "run_times": ["search for forms and paths on the learned potential PET-MAD, 12 runs (108 to 145 atoms): 2 to 398 s each on 8 vCPUs (AMD EPYC, AMD EPYC 9755, Intel Xeon).", "search for forms and paths on the learned potential PET-MAD, 2 runs (108 to 145 atoms): 20 to 1,491 s each on 16 vCPUs (Intel Xeon, Intel Xeon 6975P-C).", "r²SCAN relaxations of forms, paths and saddles in the DFT code, 14 runs (144 to 145 atoms): 258 to 1,899 s each on 16 vCPUs (AMD EPYC, Intel Xeon).", "r²SCAN single point, with a search for lower electronic states, in the DFT code, 19 runs (108 to 145 atoms): 38 to 68 s each on one H100.", "PBEsol stresses of the perfect crystal, for its lattice, in the DFT code (1 atoms): 6 s on 16 vCPUs (AMD EPYC).", "PBEsol single point, with a search for lower electronic states, in the DFT code, 5 runs (108 to 145 atoms): 25 to 53 s each on one H100.", "RPBE stresses of the perfect crystal, for its lattice, in the DFT code (1 atoms): 5 s on 16 vCPUs (AMD EPYC).", "RPBE single point, with a search for lower electronic states, in the DFT code, 5 runs (108 to 145 atoms): 28 to 35 s each on one H100.", "r²SCAN single point, with a search for lower electronic states, in the DFT code (144 atoms): 1,866 s on 16 vCPUs (Intel Xeon).", "PBEsol single point, with a search for lower electronic states, in the DFT code, 3 runs (109 to 144 atoms): 154 to 627 s each on 16 vCPUs (AMD EPYC).", "RPBE single point, with a search for lower electronic states, in the DFT code, 3 runs (109 to 144 atoms): 165 to 707 s each on 16 vCPUs (AMD EPYC, Intel Xeon).", "r²SCAN relaxations of forms, paths and saddles in the DFT code, 4 runs (108 to 109 atoms): 277 to 418 s each on 8 vCPUs (AMD EPYC, Intel Xeon).", "force constants on the learned potential PET-MAD, from which DFT's optimiser starts (108 atoms): 39 s on 8 vCPUs (AMD EPYC 9755).", "r²SCAN relaxations of forms, paths and saddles in the DFT code (108 atoms): 15 s on one H100.", "PBEsol single point, with a search for lower electronic states, in the DFT code (108 atoms): 21 s on one H200.", "RPBE single point, with a search for lower electronic states, in the DFT code (108 atoms): 22 s on one H200."]}